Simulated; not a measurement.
{"formula": "Hf2Ta3Ga4", "space_group": "P2_1/c", "property": "Bader charges", "method": {"name": "r²SCAN, with Bader's analysis of the density", "program": "our DFT code", "known_error": "In our tests on over 100 crystals, our DFT code's and VASP's mean charges of an element differed by 0.01 e in the median, and by about 0.3 e at most, in perchlorates, where our DFT code's match a calculation with all the electrons."}, "notes": ["Sites are numbered by element in the order of the structure's list, and are given only where an element's atoms differ by 0.05 e or more.", "A Bader charge is not an oxidation state: in a salt it's usually smaller, and in an alloy it also counts how the atoms share the space.", "Our own script averages the atoms' charges, and gives any maximum of the density on a bond between two like atoms of a non-metal or metalloid to those atoms.", "Electrons between the atoms, as in an electride, count as an atom's unless the density has a maximum there.", "The values leave out spin–orbit coupling."], "values": {"mean_charges_e": {"Hf": 1.43, "Ta": 0.62, "Ga": -1.18}, "charges_of_unlike_sites_e": {"Ta1": 0.53, "Ta2": 0.67, "Ga1": -1.16, "Ga2": -1.21}, "mean_basin_volumes_Å3": {"Hf": 15.5, "Ta": 17.1, "Ga": 18.6}}, "structure": {"cell": {"a": 7.002, "b": 6.988, "c": 6.804, "beta": 110.06}, "sites": [["Hf", "4e", 0.3133, 0.1642, 0.4362], ["Ta", "2a", 0, 0, 0], ["Ta", "4e", 0.2458, 0.6894, 0.2559], ["Ga", "4e", 0.0229, 0.1276, 0.6347], ["Ga", "4e", 0.4255, 0.5296, 0.645]], "relaxed_in": "r²SCAN", "starting_structure": "a guess, made by putting other elements into another crystal's structure, and relaxing or resizing it with learned potentials"}, "ground_state": {"method": "r²SCAN", "program": "our DFT code", "energy_above_hull_meV_per_atom": 0, "magnetic_order": "none"}, "run_times": {"this_property": ["Our DFT code, r²SCAN single point with Bader charges (18 atoms, 280 k-points): 57 s on 16 vCPUs (Intel Xeon)."]}}